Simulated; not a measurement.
{"reaction": "WOF4 + SiH(CH3)3 → WH(O)F3 + SiF(CH3)3", "what": "Exchange of ligands in the gas: F on W changes places with H on the Si of SiH(CH3)3.", "about": "One reaction of two uncharged molecules in the gas. The first is a precursor for atomic layer or chemical vapour deposition, a fragment of one or the product of its earlier exchanges, and the other a co-reactant, etchant, by-product or radical that it may meet. Such reactions run where doses overlap, and are only analogues of those on a surface. The reaction was listed by rule, so the same pair may react faster in another way, and its molecules may never have been made. Each is taken as a monomer, though some, such as BH3 and many of Al's, dimerise. Formulas show which atoms are joined, and no multiple bonds.", "method": {"program": "PySCF 2.15.1, in Gaussian basis sets with density fitting. Elements beyond Kr have scalar-relativistic core potentials, and lighter ones no relativity.", "search": "The learned potential OrbMol-v2 searched each molecule's shapes, conformers and spins. It sought the path from random guesses with the bonds half made, and by drawing the free molecules together, and followed each saddle down on both sides. Isomers of one complex are taken to interconvert freely.", "structures": "The lowest few forms of each molecule and the lowest path's saddles were relaxed in ωB97X-D3(BJ), in def2-TZVP with def2-SVP on C and H. So were that path's intermediates, and the reactants' complex and the deepest one where the potential binds them by over 34 kJ/mol, in one whole spin. That functional also gave the harmonic vibrations (by finite differences), the dipoles, the Mayer bond orders and the Hirshfeld charges, whose free atoms are spherical, spin-restricted Hartree–Fock ones.", "energies": "Single points on those structures in def2-TZVPD, with no counterpoise correction. ωB97M-V is the main method, and each molecule has the spin that is lowest in it. Open shells are unrestricted, and so is a singlet saddle, pair's complex or molecule with a partly filled d shell, where ωB97X-D3(BJ) finds that lower. Those states were tested for stability only in that functional, from which the others start. The d⁰ molecules of Cr, Ru and Os were tested too, unless a doubt says otherwise, but are taken as open shells only where all four functionals prefer that by 8 kJ/mol or more, since exact exchange favours it. Other singlet molecules are restricted and untested. r²SCAN has no exact exchange, and usually puts barriers too low. Spin–orbit coupling is left out, but for the levels of free O, OH and halogen atoms, which are from separate first-order PBE0 runs in our DFT code.", "CCSD(T)": "On restricted Hartree–Fock orbitals with a frozen core, in def2-TZVPP, plus MP2's change on going to def2-QZVPP. It isn't extrapolated to a complete basis. Transition metals' outer s and p shells, and the d shells of Ga to Br and In to I, are correlated in these valence bases with no counterpoise correction, which overbinds their saddles and complexes (by up to 26 kJ/mol, or 39%, in a few tests in MP2).", "thermal_terms": "Ideal gases at 1 bar, of rigid rotors with unscaled harmonic vibrations, each in one conformer. The entropy of modes under about 100 cm⁻¹ is damped by Grimme's formula. All the methods share these terms.", "rates": "Transition-state theory from the free reactants over each saddle, with Eckart's tunnelling. That is in series with their meeting, as hard spheres 5 Å across, and with the products' parting, by detailed balance with such a meeting (or for a single product, with its falling apart at kT/h). They're forward rates, in the limit of high pressure, with any complex in a steady state. An error of 10 kJ/mol changes one eightfold at 300 °C. The shared entropies' error can be tenfold too, and isn't in the spread."}, "known_errors": ["Against measurements on small molecules, ωB97M-V missed three of our five marks. Its reaction enthalpies are off by 7 kJ/mol on average (8%) in 27 cases with no transition metal, which passed, and by 20 (24%) in 14 with one, which missed. Its 16 rates of abstraction are off threefold on average, which passed. Its 12 other rates are off twentyfold, and their changes between like cases by 106%, which missed. The worst are its only two of transition metals: Ti(NMe2)4 with NH3 is ten million times too slow, for no known reason, and Fe(CO)4 with H2, which changes spin, 20,000 times too fast. Its 20 activation energies are off by 7 kJ/mol (42%), which missed. In that order CCSD(T), which lacks that Ti case, is off by 6%, 16%, elevenfold, eightfold and 21%. Four more cases have no calculated rate. Nearly all the rates are of silanes and germanes, and none is of Mo, W, Ru, Rh or Ir, nor of an exchange between centres, a silylation, an addition to an oxo or a transfer of O.", "In 47 random cases with a rate, most of them small, a separate search from other random starts gave one over ten times higher in 1 (2%), by 300,000 times, and over ten times lower in 2.", "DFT refines only the potential's lowest saddle for a stage, unless that fails. "], "molecules": {"WOF4": {"spin": "singlet", "reacting_bonds": ["W–F 1.85 Å, order 1.02"], "charges_e": ["W +1.01"], "dipole_D": 0.39, "symmetry_number": 4}, "SiH(CH3)3": {"spin": "singlet", "reacting_bonds": ["Si–H 1.49 Å, order 0.94"], "charges_e": ["Si +0.36"], "dipole_D": 0.64, "symmetry_number": 3}, "WH(O)F3": {"spin": "singlet", "reacting_bonds": ["W–H 1.71 Å, order 0.94"], "charges_e": ["W +0.90"], "dipole_D": 0.6, "symmetry_number": 1}, "SiF(CH3)3": {"spin": "singlet", "reacting_bonds": ["Si–F 1.62 Å, order 1.07"], "charges_e": ["Si +0.45"], "dipole_D": 1.9, "symmetry_number": 3}}, "reaction_enthalpy_at_298_K_kJ_mol": {"ωB97M-V": -24.9, "PW6B95-D3(BJ)": -20.7, "PBE0-D3(BJ)": -18.0, "r²SCAN-D4": -10.4, "CCSD(T)": -23.4, "range": "14.5 kJ/mol, 74% of their mean size", "signs": "agree"}, "of_which_zero_point_kJ_mol": -0.5, "reaction_entropy_at_298_K_J_mol_K": 16.3, "ωB97M-V_reaction_free_energy_at_1_bar_kJ_mol": {"100 °C": -31.1, "200 °C": -32.8, "300 °C": -34.5, "400 °C": -36.2}, "paths": [{"whole_spin": "singlet", "tries": 128, "path": "The lowest found. A lower one may exist.", "stages": [{"saddle_between": "the reactants' complex and the products' complex, by descents on the potential, whose saddle is like this one", "imaginary_mode_cm-1": "169i", "enthalpy_over_the_free_reactants_at_298_K_kJ_mol": {"ωB97M-V": 51.4, "PW6B95-D3(BJ)": 49.5, "PBE0-D3(BJ)": 54.7, "r²SCAN-D4": 55.5, "range": "6.0 kJ/mol, 11% of their mean size", "signs": "agree"}, "of_which_zero_point_kJ_mol": 4.4, "entropy_at_298_K_J_mol_K": -171.2, "parting": ["W–F 2.09 Å, order 0.43", "Si–H 1.75 Å, order 0.38"], "forming": ["W–H 1.81 Å, order 0.54", "Si–F 1.99 Å, order 0.43"], "other_bonds_between_the_two": ["W–Si 3.07 Å, order 0.16"], "charge_on_the_first_reactants_atoms_e": -0.14, "structure_Å": "W 0.00 0.00 0.00; F -0.82 -0.71 -1.51; F 1.52 -1.05 -0.13; F 0.76 1.24 1.15; F 0.79 1.30 -1.42; O -1.01 -0.72 1.13; C 0.47 3.89 -0.92; H 0.68 3.76 0.15; H 1.42 3.84 -1.46; H 0.02 4.89 -1.05; Si -0.73 2.59 -1.48; H -1.15 1.36 -0.31; C -2.43 3.19 -0.91; H -2.44 3.41 0.17; H -2.67 4.12 -1.45; H -3.22 2.45 -1.12; C -0.93 2.15 -3.27; H 0.03 2.09 -3.79; H -1.43 1.17 -3.35; H -1.58 2.90 -3.76"}], "lowest_complexes_found": [{"what": "the products' complex", "enthalpy_over_the_free_reactants_at_298_K_kJ_mol": {"ωB97M-V": -73.1, "PBE0-D3(BJ)": -59.1, "r²SCAN-D4": -56.1, "range": "17.0 kJ/mol, 27% of their mean size", "signs": "agree"}, "entropy_at_298_K_J_mol_K": -142.8, "parting": ["W–F 2.40 Å, order 0.15", "Si–H 3.76 Å, order 0.00"], "forming": ["W–H 1.72 Å, order 0.94", "Si–F 1.67 Å, order 0.82"], "charge_on_the_first_reactants_atoms_e": -0.19}, {"what": "the reactants' complex", "enthalpy_over_the_free_reactants_at_298_K_kJ_mol": {"ωB97M-V": -38.1, "PW6B95-D3(BJ)": -40.5, "PBE0-D3(BJ)": -38.4, "r²SCAN-D4": -39.2, "range": "2.4 kJ/mol, 6% of their mean size", "signs": "agree"}, "entropy_at_298_K_J_mol_K": -149.0, "parting": ["W–F 1.87 Å, order 0.96", "Si–H 1.51 Å, order 0.72"], "forming": ["W–H 2.17 Å, order 0.19", "Si–F 3.15 Å, order 0.00"], "charge_on_the_first_reactants_atoms_e": -0.12}]}], "rates": {"°C": [100, 200, 300, 400], "log10_rate_constant_cm3_per_molecule_and_s": {"ωB97M-V": [-22.6, -21.0, -19.9, -19.1], "PW6B95-D3(BJ)": [-22.4, -20.8, -19.7, -19.0], "PBE0-D3(BJ)": [-23.1, -21.3, -20.2, -19.4], "r²SCAN-D4": [-23.2, -21.4, -20.3, -19.4], "range": [0.8, 0.6, 0.6, 0.4]}, "ωB97M-V_log10_chance_per_collision": [-13.1, -11.5, -10.4, -9.7], "ωB97M-V_limited_at_300_°C_by": "a saddle", "ωB97M-V_tunnelling_factor_at_the_highest_saddle": [1.0, 1.0, 1.0, 1.0]}, "notes_on_the_results": {"doubts": ["A complex didn't converge in PW6B95-D3(BJ)."]}, "run_times": ["search over shapes, conformers and spins, with the learned potential OrbMol-v2, 4 runs (6 to 14 atoms): 17 to 20 s each on 4 vCPUs (AMD EPYC, Intel Xeon).", "ωB97X-D3(BJ) relaxations and vibrations, and single points in four functionals, in PySCF, 3 runs (6 to 14 atoms): 139 to 220 s each on 8 vCPUs (AMD EPYC, Intel Xeon).", "ωB97X-D3(BJ) relaxations and vibrations, and single points in four functionals, in PySCF (14 atoms): 213 s on 4 vCPUs (AMD EPYC).", "search for a reaction's path, with the learned potential OrbMol-v2, 2 runs (20 atoms): 669 to 841 s each on 16 vCPUs (AMD EPYC).", "ωB97X-D3(BJ) saddle search and vibrations, and single points in four functionals, in PySCF (20 atoms): 1,353 s on 16 vCPUs (AMD EPYC).", "ωB97X-D3(BJ) relaxation of a complex, its vibrations, and single points in four functionals, in PySCF, 2 runs (20 atoms): 1,559 to 2,955 s each on 16 vCPUs (AMD EPYC, Intel Xeon).", "CCSD(T) in a triple-zeta basis, and MP2 in that and a quadruple-zeta one, in PySCF, 4 runs (6 to 14 atoms): 277 to 721 s each on 8 vCPUs (AMD EPYC, Intel Xeon)."]}